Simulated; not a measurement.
{"title": "Electromigration barriers: the Si interstitial in VSi2", "crystal": {"formula": "VSi2", "structure": "C40", "space group": "P6_222 (180)", "r²SCAN conventional cell's edges in Å, and its angles": [4.53, 4.53, 6.326, 90.0, 90.0, 120.0]}, "method": "Plane-wave PAW DFT in our DFT code, in a periodic cell of 162 sites, at the perfect crystal's lattice at 0 K, with no spin–orbit coupling or zero-point energy. The learned potential PET-MAD proposed the starting structures, and gives none of the values. Structures and vibrations are r²SCAN's, without spin, with 0.25 eV of Gaussian smearing and k-points about 0.25 Å⁻¹ apart. Energies are single points on an interpolated mesh that is three times as fine, extrapolated from 0.15 eV of smearing to none, each with a search for lower electronic and magnetic states at 0.27 Å⁻¹. PBEsol and RPBE take those structures, scaled to their own volumes of the crystal. The smooth cutoff's middle is 390 eV in r²SCAN and 360 eV in the others. Each energy is corrected to zero pressure, by r²SCAN's stress and bulk modulus.", "lab_check": "This method missed its lab check. The main method differed from the measured values of 12 energies of vacancies' formation and migration by 12% on average; 5 elements' activation energies of self-diffusion by 3% on average; 5 elements' diffusion coefficients at high temperatures by a factor of 6.9 on average (all too low); 7 tracers' activation energies in compounds by 27% on average (5 too high); and 4 tracers' diffusion coefficients in compounds by a factor of 110 on average (all too low). Those are in Al, Co, Cu, Mo, MoSi2, Ni2Si, Ni3Al, NiAl, TiAl and W, and we found no firm value for Ru, Rh or Ir. Only the compounds' tracers were outside our limits. Compounds were taken as exactly stoichiometric, though a slight excess of one element can move their energies by more than these misses.", "our_tests": "In r²SCAN, in five or six crystals of high symmetry, cells of over twice the size moved 24 single defects' formation energies by 2% on average (0.13 eV at most), and 10 vacancies' barriers by 2% (0.08 eV). One of those cells' 9 searches for an interstitial missed its lowest form, by 0.2 eV. Denser k-points moved such energies by under 1% on average, and prefactors by up to threefold. A second search, on another potential, repeated 20 of 20 defects' barriers, and VASP's single points differed on 13 by under 1% on average (0.04 eV at most). A search can still miss a lower form or route. ", "about": "As this defect travels it carries 1 Si atom with it. A migration barrier is the highest saddle of the lowest route found on which the defect advances without end, over the lowest form that has the same atoms, which needn't lie on that route. How much it carries depends on its number too, so the activation energy adds its formation energy, with atoms taken from or given to the bulk. That is an effective energy at 300 °C, with the chemical potentials that the bulk's single defects set at the exact composition. Rates are from classical harmonic transition-state theory, with the forms in equilibrium with each other, and are poor for barriers under about 0.15 eV. All methods use r²SCAN's vibrations of all the free atoms, in which any mode under 1.0 THz counts as that, but for a saddle's unstable one. Diffusion is that of a walk on the listed hops. A hop with no prefactor of its own takes that of r²SCAN's limiting one, and a form with no vibrations of its own takes the entropy of r²SCAN's lowest. The walk's count of parallel paths can be threefold off. The temperatures stand for a working chip, an accelerated test and the hottest step in making its wiring, at zero pressure. The current's force isn't calculated here. Lengths are in Å, volumes in Å³, charges in e and moments in μB. Directions have three indices. Bader charges are rough, and are left out where the program found their basins unstable.", "search": {"about": "The potential tried the extra atom's hops, alone and in exchange with a neighbour. The defect could have at most two further misplaced atoms or empty sites, within about 5 Å. It sought no saddle over 7 eV. r²SCAN screened the likely hops by single points, and refined the lowest routes by climbing-image elastic bands.", "on the potential": {"forms": 5, "elastic bands": 149}, "in r²SCAN": {"single points": 5, "relaxations": 2, "elastic bands": 1}}, "effective formation energy of its lowest form, eV": {"r²SCAN": 4.56, "PBEsol": 4.64, "RPBE": 4.33, "spread": "0.31 eV, or 7% of their mean size"}, "supercell": [[0.0, 0.0, 12.6521], [13.5893, 0.0, 0.0], [-6.7947, 11.7687, 0.0]], "perfect crystal, in r²SCAN": {"Si": {"mean Bader charge": -0.44, "mean Bader volume": 13.9}, "V": {"mean Bader charge": 0.87, "mean Bader volume": 9.7}}, "forms, with energies over each method's lowest": [{"form": 1, "energy, eV": {"r²SCAN": 0.0, "PBEsol": 0.0, "RPBE": 0.0}, "in r²SCAN": {"parts": [{"part": "Si interstitial", "neighbours": {"Si": "4 at 2.17", "V": "4 at 2.50"}}], "structure": {"elements, in order": "Si109V54", "positions": [[2.3564, 2.7112, 3.1767], [-1.1566, 3.2902, 5.2764], [1.1813, 3.3198, 1.019], [0.0001, -0.0002, 4.2176], [3.5264, 0.6854, 5.2581], [1.1397, 0.6055, 0.9897], [2.2699, 2.6496, 9.4932], [-1.1593, 3.3058, 11.5824], [1.1667, 3.2949, 7.3813], [-0.0049, 1.2844, 9.5172], [3.4296, 0.6411, 11.5937], [1.0941, 0.6845, 7.4452], [-0.006, 6.5781, 3.1605], [-3.4207, 7.1994, 5.2734], [-1.1085, 7.2089, 1.0507], [-2.2702, 5.2067, 3.1613], [1.1652, 4.5655, 5.2758], [-1.1696, 4.5744, 1.042], [0.0021, 6.57, 9.4879], [-3.4201, 7.203, 11.5965], [-1.1058, 7.2044, 7.384], [-2.2667, 5.2055, 9.4903], [1.1559, 4.5781, 11.5806], [-1.1606, 4.5714, 7.3823], [-2.2583, 10.4951, 3.1589], [-5.2387, 11.0855, 5.5602], [-3.3582, 11.1317, 1.0535], [-4.5239, 9.1225, 3.1583], [-1.1009, 8.4745, 5.2742], [-3.4163, 8.4779, 1.0525], [-2.2519, 10.4807, 9.5063], [-5.6848, 11.1223, 11.5698], [-3.3288, 11.1319, 7.4158], [-4.5114, 9.1118, 9.5045], [-1.1039, 8.4856, 11.5989], [-3.4179, 8.4687, 7.3927], [6.8015, 2.6478, 3.1597], [3.3927, 3.3017, 5.2968], [5.6927, 3.285, 1.0515], [4.5555, 1.2874, 3.1379], [7.9275, 0.6499, 5.2722], [5.6431, 0.6395, 1.0453], [6.792, 2.6474, 9.4918], [3.3726, 3.2893, 11.5946], [5.6913, 3.2876, 7.3831], [4.535, 1.2761, 9.4924], [7.9509, 0.6381, 11.5995], [5.649, 0.6462, 7.3838], [4.5265, 6.5402, 3.1624], [1.1009, 7.2023, 5.2749], [3.4105, 7.1995, 1.0508], [2.268, 5.2283, 3.1625], [5.6938, 4.5664, 5.2749], [3.3839, 4.5691, 1.0509], [4.5281, 6.5666, 9.4873], [1.1058, 7.2103, 11.595], [3.4192, 7.2013, 7.3895], [2.2665, 5.202, 9.4873], [5.6887, 4.5584, 11.5949], [3.3754, 4.5675, 7.3894], [2.2389, 10.4814, 3.1379], [-1.1327, 11.1187, 5.2722], [1.1513, 11.1291, 1.0453], [-0.0069, 9.121, 3.1597], [3.4018, 8.467, 5.2969], [1.1017, 8.4836, 1.0515], [2.2596, 10.4926, 9.4923], [-1.1563, 11.1305, 11.5995], [1.1457, 11.1226, 7.3838], [0.0025, 9.1213, 9.4919], [3.4219, 8.4793, 11.5945], [1.1032, 8.4811, 7.3832], [11.3183, 2.6465, 3.1582], [7.8956, 3.2941, 5.2741], [10.2108, 3.2907, 1.0524], [9.0529, 1.2736, 3.1589], [12.0338, 0.684, 5.5599], [10.1526, 0.637, 1.0534], [11.3059, 2.6569, 9.5045], [7.8984, 3.2831, 11.5988], [10.2126, 3.3001, 7.3926], [9.0465, 1.288, 9.5062], [12.4793, 0.6465, 11.5697], [10.1235, 0.6369, 7.4156], [9.0648, 6.5621, 3.1612], [5.6294, 7.2032, 5.2757], [7.9642, 7.1941, 1.0419], [6.8005, 5.1906, 3.1604], [10.2152, 4.5695, 5.2734], [7.9029, 4.5597, 1.0505], [9.0612, 6.5633, 9.4902], [5.6386, 7.1906, 11.5806], [7.9553, 7.1976, 7.3822], [6.7924, 5.1987, 9.4879], [10.2146, 4.5656, 11.5965], [7.9003, 4.5643, 7.3839], [6.6082, 10.0797, 2.8747], [3.2686, 11.0834, 5.258], [5.6551, 11.1634, 0.9895], [4.438, 9.0573, 3.1767], [7.9509, 8.479, 5.2763], [5.613, 8.4488, 1.0189], [6.7994, 10.4843, 9.5172], [3.365, 11.1276, 11.5937], [5.7003, 11.0842, 7.445], [4.5246, 9.1191, 9.4931], [7.9538, 8.4628, 11.5824], [5.6279, 8.4739, 7.3812], [0.1858, 1.689, 2.8751], [1.1613, 1.9445, 5.2783], [2.2646, 0.0339, 3.1567], [-1.1274, 1.9968, 7.443], [1.133, 1.9694, 11.5929], [2.2721, -0.0035, 9.494], [-3.3974, 5.8843, 1.0534], [-1.1359, 5.8849, 5.275], [0.0028, 3.9967, 3.1568], [-3.3973, 5.8844, 7.3812], [-1.1336, 5.8918, 11.5928], [-0.001, 3.9243, 9.4845], [-5.6295, 9.7938, 0.992], [-3.3319, 9.7728, 5.2778], [-2.2663, 7.8427, 3.1597], [-5.6671, 9.7721, 7.4429], [-3.3967, 9.8056, 11.6025], [-2.259, 7.8412, 9.4941], [3.4036, 1.9666, 1.0437], [5.6746, 1.9661, 5.272], [6.7946, 0.0, 3.1568], [3.4049, 1.9644, 7.3911], [5.6611, 1.9619, 11.5979], [6.7946, 0.0, 9.4947], [1.1331, 5.8863, 1.0479], [3.3974, 5.8843, 5.2778], [4.5398, 3.9312, 3.1625], [1.1326, 5.8826, 7.3827], [3.3973, 5.8843, 11.5921], [4.5296, 3.9218, 9.489], [-1.1341, 9.8083, 1.052], [1.12, 9.8026, 5.2721], [2.2548, 7.8374, 3.1625], [-1.1303, 9.807, 7.3868], [1.1334, 9.8067, 11.5979], [2.2649, 7.8469, 9.489], [7.9286, 1.9604, 1.052], [10.1266, 1.9959, 5.2778], [11.3247, -0.0339, 3.1563], [7.925, 1.9619, 7.3867], [10.1912, 1.963, 11.6024], [11.3172, 0.0035, 9.4939], [5.6614, 5.8823, 1.0479], [7.9304, 5.884, 5.275], [9.0608, 3.9261, 3.1596], [5.6621, 5.8862, 7.3826], [7.9281, 5.8768, 11.5927], [9.0535, 3.9276, 9.494], [3.391, 9.8021, 1.0437], [5.6331, 9.8243, 5.2779], [6.7917, 7.7719, 3.1567], [3.3896, 9.8044, 7.3911], [5.6615, 9.7993, 11.593], [6.7956, 7.8443, 9.4844], [-1.1654, 1.9748, 0.992]]}}}, {"form": 2, "energy, eV": {"r²SCAN": 0.79, "PBEsol": 0.73, "RPBE": 0.69}, "in r²SCAN": {"parts": [{"part": "Si interstitial", "neighbours": {"Si": "4 at 2.15", "V": "4 at 2.46"}}]}}], "hops, with energies likewise": [{"hop": 1, "from form": 1, "to form": 2, "moves": ["Si goes 1.31 Å, from off the sites to Si's site", "Si goes 1.25 Å, from Si's site to off the sites"], "saddle, eV": {"r²SCAN": 0.85, "PBEsol": 0.79, "RPBE": 0.74}, "r²SCAN Vineyard prefactor from form 1, THz": 25.0}], "directions": {"in the basal plane": {"the hops in one period of r²SCAN's route, each in some orientation and sense": [1, 1], "limiting hop": {"r²SCAN": 1, "PBEsol": 1, "RPBE": 1}, "migration barrier, eV": {"r²SCAN": 0.85, "PBEsol": 0.79, "RPBE": 0.74, "spread": "0.11 eV, or 13% of their mean size"}, "activation energy, with its formation, eV": {"r²SCAN": 5.41, "PBEsol": 5.43, "RPBE": 5.08, "spread": "0.35 eV, or 7% of their mean size"}, "r²SCAN migration volume": -0.2, "rates": {"r²SCAN unstable mode, i THz": 3.0, "r²SCAN Vineyard prefactor from form 1, in the fixed cell, THz": 25.0, "prefactor with thermal expansion, as used, THz": 22.0, "log10 of the passages over one such saddle each way, per second, over the number of defects in the lowest form": {"100 °C": {"r²SCAN": 1.9, "PBEsol": 2.7, "RPBE": 3.3, "spread": 1.4}, "300 °C": {"r²SCAN": 5.9, "PBEsol": 6.4, "RPBE": 6.8, "spread": 0.9}, "400 °C": {"r²SCAN": 7.0, "PBEsol": 7.5, "RPBE": 7.8, "spread": 0.8}}}, "log10 of the defect's own diffusion coefficient at 300 °C, in cm²/s": {"r²SCAN": -9.1, "PBEsol": -8.6, "RPBE": -8.2}, "limiting saddle, in r²SCAN": {"moving atoms": [{"element": "Si", "off the straight line": 0.07, "neighbours": {"Si": "1 at 2.15, 1 at 2.21, 1 at 2.28, 1 at 2.51", "V": "1 at 2.32, 1 at 2.45, 1 at 2.56"}}, {"element": "Si", "off the straight line": 0.09, "neighbours": {"Si": "2 at 2.15, 1 at 2.20, 1 at 2.21", "V": "1 at 2.39, 1 at 2.43, 1 at 2.48, 1 at 2.65"}}], "structure": {"elements, in order": "Si109V54", "positions": [[2.2784, 2.637, 3.1643], [-1.1777, 3.315, 5.2829], [1.1573, 3.288, 1.0624], [0.5032, -0.4872, 4.7954], [3.8004, 0.7565, 5.0195], [1.1181, 0.6281, 1.0629], [2.2624, 2.6293, 9.4895], [-1.1689, 3.2936, 11.6124], [1.1452, 3.3154, 7.385], [-0.0969, 1.3542, 9.6244], [3.4317, 0.6313, 11.6012], [0.8891, 0.7675, 7.6385], [-0.0012, 6.5593, 3.166], [-3.4249, 7.2073, 5.2704], [-1.1071, 7.2015, 1.063], [-2.2651, 5.2078, 3.1671], [1.1533, 4.5639, 5.2678], [-1.1581, 4.5628, 1.0646], [0.0045, 6.5543, 9.4969], [-3.4265, 7.2081, 11.6046], [-1.0982, 7.1996, 7.3927], [-2.273, 5.2143, 9.4996], [1.1607, 4.556, 11.6046], [-1.1705, 4.5731, 7.3964], [-2.2413, 10.4985, 3.16], [-4.6146, 11.6307, 6.1019], [-3.3683, 11.134, 1.0638], [-4.5275, 9.1453, 3.1716], [-1.0889, 8.4653, 5.2787], [-3.4205, 8.4781, 1.0661], [-2.1732, 10.4054, 9.6182], [-5.6977, 11.1359, 11.5991], [-3.1212, 11.0478, 7.6299], [-4.5243, 9.1366, 9.4906], [-1.0961, 8.4724, 11.6116], [-3.4154, 8.456, 7.388], [6.8391, 2.6813, 3.1487], [3.3769, 3.309, 5.2694], [5.6991, 3.2931, 1.0368], [4.643, 1.3785, 3.0094], [7.9651, 0.648, 5.2653], [5.6713, 0.6245, 1.0151], [6.7923, 2.6491, 9.4862], [3.372, 3.2847, 11.5899], [5.6906, 3.2921, 7.3773], [4.5311, 1.2687, 9.4864], [7.9603, 0.6388, 11.5943], [5.6944, 0.6638, 7.371], [4.522, 6.5427, 3.1581], [1.1061, 7.1929, 5.2731], [3.4135, 7.1945, 1.0485], [2.2633, 5.1902, 3.1584], [5.6979, 4.5677, 5.2647], [3.3692, 4.5558, 1.0459], [4.5295, 6.561, 9.4853], [1.1124, 7.198, 11.6012], [3.4245, 7.1942, 7.3835], [2.2645, 5.189, 9.4933], [5.6857, 4.5618, 11.5866], [3.3732, 4.549, 7.3865], [2.2552, 10.4872, 3.1525], [-1.0571, 11.0784, 5.2743], [1.1685, 11.124, 1.0492], [0.0071, 9.1129, 3.1611], [3.3943, 8.4648, 5.2796], [1.1051, 8.477, 1.0526], [2.2675, 10.4887, 9.4907], [-1.129, 11.1329, 11.6234], [1.1697, 11.1246, 7.3845], [0.0321, 9.0927, 9.4976], [3.4248, 8.4766, 11.5946], [1.1217, 8.4714, 7.3805], [11.3105, 2.6579, 3.1629], [7.921, 3.3039, 5.2725], [10.2169, 3.2874, 1.0522], [9.0653, 1.2752, 3.1547], [12.2587, 0.7545, 5.3275], [10.1544, 0.6378, 1.0535], [11.2863, 2.6779, 9.5036], [7.8974, 3.2867, 11.5953], [10.1992, 3.3009, 7.3843], [9.0514, 1.2813, 9.4925], [12.4494, 0.6328, 11.6231], [10.1471, 0.6454, 7.39], [9.0615, 6.5797, 3.1588], [5.6288, 7.2024, 5.2656], [7.9592, 7.2064, 1.0431], [6.8022, 5.2126, 3.1558], [10.2109, 4.5801, 5.2728], [7.9075, 4.5674, 1.0472], [9.0556, 6.577, 9.4908], [5.6387, 7.199, 11.583], [7.9497, 7.2167, 7.3754], [6.7904, 5.2049, 9.4849], [10.2103, 4.5671, 11.6024], [7.8965, 4.5749, 7.3811], [6.6426, 10.2602, 2.9491], [3.3332, 11.1145, 5.2656], [5.6555, 11.1487, 1.0115], [4.4639, 9.0672, 3.1565], [7.9427, 8.5086, 5.2658], [5.6201, 8.4621, 1.0303], [6.7886, 10.5015, 9.4931], [3.3614, 11.1249, 11.5948], [5.6435, 11.1136, 7.381], [4.5274, 9.1198, 9.487], [7.9517, 8.4764, 11.5846], [5.6296, 8.4786, 7.3756], [-0.0174, 1.3227, 3.1317], [1.1169, 1.9459, 5.2874], [2.2778, 0.0099, 3.1859], [-1.1679, 1.9876, 7.4145], [1.1345, 1.9641, 11.6244], [2.2674, -0.0018, 9.5263], [-3.3933, 5.8841, 1.0584], [-1.134, 5.8847, 5.2782], [-0.0012, 3.9101, 3.1715], [-3.4014, 5.8914, 7.3848], [-1.1325, 5.8824, 11.6061], [-0.0089, 3.9324, 9.505], [-5.6465, 9.7937, 1.014], [-3.3296, 9.7929, 5.2864], [-2.2624, 7.8523, 3.1688], [-5.6622, 9.8439, 7.3712], [-3.401, 9.8, 11.6228], [-2.2573, 7.8322, 9.5039], [3.3946, 1.967, 1.0294], [5.7348, 1.9833, 5.2588], [6.8121, 0.0104, 3.1436], [3.3611, 1.8887, 7.3395], [5.6665, 1.9594, 11.5913], [6.8008, -0.0065, 9.4973], [1.1291, 5.8797, 1.0565], [3.3941, 5.8706, 5.2749], [4.5401, 3.9368, 3.1488], [1.1352, 5.8753, 7.3838], [3.3995, 5.8794, 11.5921], [4.5261, 3.9118, 9.4847], [-1.1269, 9.8053, 1.0578], [1.1432, 9.7951, 5.2731], [2.2542, 7.8253, 3.1582], [-1.0951, 9.7941, 7.3946], [1.1396, 9.8006, 11.6015], [2.2701, 7.8336, 9.4918], [7.9344, 1.9624, 1.0446], [10.1579, 1.9851, 5.2737], [11.3128, -0.0209, 3.1463], [7.9297, 1.9688, 7.3812], [10.183, 1.963, 11.6039], [11.3127, 0.0082, 9.4985], [5.6611, 5.882, 1.0443], [7.9267, 5.9006, 5.2713], [9.0668, 3.94, 3.1559], [5.6608, 5.8845, 7.3754], [7.9234, 5.8834, 11.5912], [9.0507, 3.9355, 9.4934], [3.3904, 9.8003, 1.0441], [5.5844, 9.7919, 5.2635], [6.7841, 7.8081, 3.1475], [3.3919, 9.8027, 7.3804], [5.657, 9.805, 11.5932], [6.7955, 7.8542, 9.4807], [-1.142, 1.9585, 1.0558]]}}}, "along c": {"the hops in one period of r²SCAN's route, each in some orientation and sense": [1, 1, 1, 1, 1, 1], "limiting hop": {"r²SCAN": 1, "PBEsol": 1, "RPBE": 1}, "energies and rates": "the same as in the basal plane", "log10 of the defect's own diffusion coefficient at 300 °C, in cm²/s": {"r²SCAN": -8.9, "PBEsol": -8.3, "RPBE": -7.9}}}, "for reference, copper's vacancy, calculated alike": {"migration barrier, eV": {"r²SCAN": 0.81, "PBEsol": 0.82, "RPBE": 0.69}, "activation energy, with its formation, eV": {"r²SCAN": 1.96, "PBEsol": 2.07, "RPBE": 1.68}}, "run_times": ["r²SCAN relaxation of the crystal, and its stresses in each functional, in our DFT code (9 atoms): 49 s on 16 vCPUs (AMD EPYC).", "r²SCAN relaxation in our DFT code, 2 runs (162 to 163 atoms): 15 to 119 s each on 16 vCPUs (AMD EPYC).", "r²SCAN single point, with a search for lower electronic states, in our DFT code, 4 runs (162 to 163 atoms): 74 to 86 s each on one H200.", "PBEsol single point, with a search for lower electronic states, in our DFT code, 4 runs (162 to 163 atoms): 17 to 24 s each on one H200.", "RPBE single point, with a search for lower electronic states, in our DFT code, 4 runs (162 to 163 atoms): 21 to 28 s each on one H200.", "r²SCAN vibrations in our DFT code, 4 runs (162 to 163 atoms): 15 to 1,253 s each on one H200.", "search for forms and paths on a learned potential (163 atoms): 1,518 s on 16 vCPUs (AMD EPYC).", "r²SCAN single points on proposed structures in our DFT code (163 atoms): 300 s on 16 vCPUs (AMD EPYC).", "r²SCAN relaxation in our DFT code (163 atoms): 12 s on one H200.", "r²SCAN climbing-image elastic band in our DFT code (163 atoms): 20 s on one H200."]}